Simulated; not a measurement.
{"formula": "MnPd6Pt", "space_group": "Fm-3m", "property": "magnetic ground state among collinear orders", "method": {"name": "r²SCAN", "program": "dft", "known_error": "On metals of V to Ni other than oxides and halides in our tests, it told rightly whether a magnet has a net moment or is an antiferromagnet in 82 of 96, made strong magnets' net moments 14% too large on average, and gave moments to 13 of 22 that have no magnetic order. Its competing phases and elements may have used any of our builds. Put on one zero, their energies agreed within 0.13 meV per atom in nine of ten, but about one magnetic run in fifty ended in another state."}, "notes": ["The moments are spins alone, and a site's is that within a sphere whose radius is about 0.4 of its atom's shortest bond.", "The values with spin–orbit coupling rest on a further run, with no atom moved and the spins started along c. All the others leave it out.", "Moments that are too large can reverse the polarisation's sign, as they do in iron.", "In our tests r²SCAN made most magnetic metals' net moments too large, a few by over half. A weak moment can be several times too large, and even a large one may not be real."], "caution": "Some of these results are doubtful; see the notes after them.", "values": {"magnetic_order": "ferromagnetic", "kind_of_order_is_decided_in_this_method": true, "net_moment_μB_per_formula_unit": 6.71, "magnetisation_T": 0.65, "site_moments_μB": {"Mn": 4.29, "Pd": 0.33, "Pt": 0.41}, "spin_polarisation_at_fermi_level_percent": -52, "with_spin_orbit": {"sizes_of_spin_moments_μB": {"Mn": 4.29, "Pd": 0.24, "Pt": 0.27}, "net_spin_moment_μB_per_formula_unit": 6.02}, "without_it_on_the_same_k_points": {"sizes_of_spin_moments_μB": {"Mn": 4.29, "Pd": 0.27, "Pt": 0.31}, "net_spin_moment_μB_per_formula_unit": 6.2}, "list_of_orders": [{"order": "parallel spins", "energy_meV_per_magnetic_atom": 0}, {"order": "spins opposed in 1/4 of the Mn–Mn pairs at 5.53 Å", "energy_meV_per_magnetic_atom": 21}, {"order": "spins opposed in 2/3 of the Mn–Mn pairs at 5.53 Å", "energy_meV_per_magnetic_atom": 22}, {"order": "spins opposed in half of the Mn–Mn pairs at 5.53 Å", "energy_meV_per_magnetic_atom": 25}]}, "structure": {"cell": {"a": 7.819}, "sites": [["Mn", "4a", 0, 0, 0], ["Pd", "24d", 0, 0.25, 0.25], ["Pt", "4b", 0.5, 0.5, 0.5]], "relaxed_in": "r²SCAN", "starting_structure": "a guess, made by putting other elements into another crystal's structure, and relaxing or resizing it with learned potentials"}, "ground_state": {"method": "r²SCAN", "program": "dft", "energy_above_hull_meV_per_atom": 0}, "notes_on_the_results": {"notes": ["By their coarse meshes of k-points, the list's energies can be several meV off.", "The polarisation is averaged over about 0.1 eV, and is negative since it favours the minority spin.", "This is the lowest state found from five collinear starts. The list's distances and energies, per Mn, are from rougher runs with fewer k-points, on the structure relaxed from parallel spins. With the full k-points, and relaxed only where that promised a gain, the best other state of short period (spins opposed in 2/3 of the pairs at 5.53 Å) lies 23 meV per Mn higher. An order that turns over less often, as with two layers up and two down, or unevenly, as with one spin in four, lies closer to parallel spins, at +21 meV per Mn in the rougher runs, but isn't counted as the best other state."]}}